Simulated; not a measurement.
{"formula": "Nb6AlTe", "space_group": "Pm-3", "property": "orbital make-up of the electronic states", "method": {"name": "r²SCAN, with Löwdin's projections of the states", "program": "our DFT code", "known_error": "In our tests on 61 crystals, our DFT code and VASP agreed within 0.05 eV on a centre and 1 point on a share nine times in ten, but another choice of orbitals often changes a share by 10 to 60% of itself, and typically moves a centre by 0.1 eV, or by 0.3 for an early metal's d and 0.7 for a metal's p."}, "notes": ["Our DFT code projects the states on free atoms' orbitals, made orthogonal by Löwdin's method, and our own script averages over energy, so counts and shares are approximate.", "A shell's centre is the mean energy of the middle 80% of its filled states, over all its element's atoms, and its marks are the means around their 10% and 90% points. Its count includes its share of the bonds, so a formally empty shell has one too.", "Energies are from the Fermi level, and states are counted down to −17 eV. A shell may have gaps between its marks, so its centre is a mean and needn't be a level. Weight in a distant band can pull a mark far out, and the centre too.", "Densities of states are of both spins, and are converged to about 5%, except beside narrow peaks and in dips. Those at the Fermi level are averaged over about 0.1 eV, so beside a steep edge they take in its tail.", "The rest of the states lies in shells that aren't named, such as most elements' outer s, or in no orbital, as between the atoms. Most metals' empty p shells aren't projected on, so their neighbours' counts and shares take in part of that weight.", "These states are calculated without spin–orbit coupling, which would split Te 5p."], "values": {"filled_shells": {"Nb 4d": {"electrons_per_atom": 4.4, "centre_eV": -1.77, "lower_mark_eV": -4.5, "upper_mark_eV": -0.3}, "Al 3p": {"electrons_per_atom": 2.3, "centre_eV": -2.29, "lower_mark_eV": -3.9, "upper_mark_eV": -0.5}, "Te 5s": {"electrons_per_atom": 1.5, "centre_eV": -13.29, "lower_mark_eV": -13.5, "upper_mark_eV": -10.3}, "Te 5p": {"electrons_per_atom": 3.9, "centre_eV": -5.43, "lower_mark_eV": -6.3, "upper_mark_eV": -2.4}}, "states_at_the_fermi_level_per_eV_per_atom": 1.27, "mean_states_per_eV_per_atom_in_ranges_from_the_fermi_level": {"−1.5 to 0 eV": 1.08, "−0.3 to 0 eV": 1.4, "0 to 0.3 eV": 0.56, "0 to 1.5 eV": 0.46}, "shares_at_the_fermi_level_percent": {"Nb 4d": 83, "Al 3p": 5, "Te 5p": 1, "the rest": 11}, "states_at_the_fermi_level_per_eV_per_atom_of_its_element": {"Nb 4d": 1.41, "Al 3p": 0.49, "Te 5s": 0.025, "Te 5p": 0.095}}, "structure": {"cell": {"a": 5.229}, "sites": [["Nb", "6f", 0.2459, 0, 0.5], ["Al", "1a", 0, 0, 0], ["Te", "1b", 0.5, 0.5, 0.5]], "relaxed_in": "r²SCAN", "starting_structure": "a guess, made by putting other elements into another crystal's structure, and relaxing or resizing it with learned potentials"}, "ground_state": {"method": "r²SCAN", "program": "our DFT code", "energy_above_hull_meV_per_atom": 0, "magnetic_order": "none"}, "notes_on_the_results": {"notes": ["Within 1.5 eV of the Fermi level the density of states, per eV and atom and averaged over about 0.1 eV, is highest (1.49) at −0.75 eV. It stays above half of that from −0.97 to +0.08 eV. Within 1.5 eV of the Fermi level it is lowest (0.26) at +0.30 eV."]}, "run_times": {"this_property": ["Our DFT code, r²SCAN single point with density of states (8 atoms, 7×7×7 k-mesh, 13×13×13 k-mesh for the density of states): 19 s on 4 vCPUs (AMD EPYC)."]}}